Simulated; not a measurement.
{"property": "segregation of a dopant, solute or vacancy to a planar fault", "host": "ZnO", "host_structure": "wurtzite", "fault": "prismatic stacking fault on (1 1 -2 0), with a shift of 1/2[1 -1 0 1]", "guest": "interstitial Li, at a charge of +1", "series": ["Interstitials at the prismatic stacking fault on (1 1 -2 0), with a shift of 1/2[1 -1 0 1] in wurtzite ZnO"], "definition": "A segregation energy is that of the cell with the guest at a site, less that with it at the reference, 12.2 Å from the fault's middle. A negative one means that the fault binds the guest. The cell has a uniform background of opposite charge, and no free carriers. The record is for this charge alone, which needn't be the stable one.", "method": "r²SCAN, with plane waves and PAW, in a fixed periodic cell of 240 sites, in which the faults lie 24 Å apart and the guest 10.4 Å from its images. The learned potential PET-MAD, which knows no charge, relaxed 47 starts, in the empty spheres and bonds near the fault and far from it. r²SCAN relaxed every atom from 25 starts, among them the potential's lowest forms, shaken and without symmetry. The plane waves faded out smoothly about a cutoff of 540 eV, with Gaussian smearing of 0.01 eV, and energies are taken to zero width. The k-mesh was 2×2×1, shifted off Γ. The DFT code's search for lower electronic states ran on each final structure, and included magnetic ones. HSE06 and PBEsol repeated the main sites as single points on r²SCAN's structures, at 510 and 510 eV. The structures were scaled by 0.999 for PBEsol, which brings the pure host to that functional's own volume. There is no spin–orbit coupling, and no vibration or temperature. Neighbours are listed out to 2.40 Å, or to 1.22 times the nearest one's distance if that is more.", "known_errors": "No segregation energy has been checked against a measurement. Wider or longer cells moved ten guests' energies by 0.003 eV (3%) on average, and at most by 0.019. A search with about three times the starts, and harder shakes, changed one of 32 cases drawn at random by over 0.01 eV: an interstitial H, by 0.08. None of those guests had a lone pair.", "segregation_energy_on_the_lowest_site_found_in_the_fault's_own_layers_eV": {"r2SCAN": -0.521, "HSE06": -0.482, "PBEsol": -0.514}, "agreement": "The methods agree on the sign. They span 0.039, or 8% of their mean size.", "sites": [{"height_ang": -0.37, "segregation_energy_eV": {"r2SCAN": -0.521, "HSE06": -0.482, "PBEsol": -0.514}, "r2SCAN": {"neighbours_ang": "1 O at 1.937, 1 O at 1.962, 1 O at 2.281", "bader_charge_e": 0.9, "gap_on_a_mesh_that_misses_the_band_edges_eV": 1.98}}, {"height_ang": -1.21, "segregation_energy_eV": {"r2SCAN": -0.022}, "r2SCAN": {"neighbours_ang": "1 O at 1.858, 1 O at 1.915, 1 O at 2.034, 1 O at 2.148, 1 Zn at 2.350", "bader_charge_e": 0.88, "gap_on_a_mesh_that_misses_the_band_edges_eV": 1.95}}, {"height_ang": -1.78, "segregation_energy_eV": {"r2SCAN": -0.153}, "r2SCAN": {"neighbours_ang": "1 O at 1.890, 1 O at 1.921, 1 O at 1.955, 1 Zn at 2.356", "bader_charge_e": 0.88, "gap_on_a_mesh_that_misses_the_band_edges_eV": 1.96}}, {"height_ang": -2.48, "segregation_energy_eV": {"r2SCAN": -0.087}, "r2SCAN": {"neighbours_ang": "1 O at 1.895, 1 O at 1.924, 1 O at 1.955, 1 Zn at 2.402", "bader_charge_e": 0.88, "gap_on_a_mesh_that_misses_the_band_edges_eV": 1.97}}, {"height_ang": -4.16, "segregation_energy_eV": {"r2SCAN": 0.001}, "r2SCAN": {"neighbours_ang": "2 O at 1.912, 1 O at 1.919, 2 Zn at 2.401", "bader_charge_e": 0.88, "gap_on_a_mesh_that_misses_the_band_edges_eV": 1.95}}, {"height_ang": -10.63, "segregation_energy_eV": {"r2SCAN": 0.001}, "r2SCAN": {"neighbours_ang": "3 O at 1.916, 2 Zn at 2.403", "bader_charge_e": 0.88, "gap_on_a_mesh_that_misses_the_band_edges_eV": 1.9}}, {"height_ang": 12.24, "role": "the reference", "stands_at_eV": 0.0, "r2SCAN": {"neighbours_ang": "3 O at 1.916, 2 Zn at 2.403", "bader_charge_e": 0.88, "gap_on_a_mesh_that_misses_the_band_edges_eV": 1.9}}], "clean_fault_r2SCAN": {"energy_mJ_per_m2": 522, "expansion_along_the_normal_ang": 0.215, "volume_for_each_site_ang3": 11.92}, "perfect_crystal_r2SCAN": {"space_group": "P6_3mc (186)", "unstrained_cell_to_which_the_indices_refer": {"a_ang": 3.236, "b_ang": 3.236, "c_ang": 5.212, "alpha": 90.0, "beta": 90.0, "gamma": 120.0}, "bulk_modulus_at_fixed_shape_and_sites_GPa": 150, "unstrained_gap_eV": 1.26}, "structures_r2SCAN": {"about": "The atoms are those nearest the guest, in Å from it, with z along the fault's normal.", "cell_ang": [[10.423, 0.0, 0.0], [0.0, 11.208, 0.0], [-2.606, 0.0, 24.482]], "at_a_height_of_-0.37_ang": ["Li 0.000 0.000 0.000", "O -0.510 -1.806 -0.480", "O -0.551 1.493 1.147", "O -0.571 0.764 -2.072", "Zn -1.373 1.907 -0.714", "O 1.973 1.573 -0.534", "Zn 1.478 -2.112 -0.630", "Zn 1.433 1.751 1.387", "Zn -1.247 -1.117 -2.185", "Zn 1.430 0.764 -2.227", "Zn -1.253 -2.093 1.385", "O 2.031 -1.971 1.274", "O -0.575 -1.113 2.897", "O 2.008 -1.121 -2.190", "Zn -1.218 0.757 2.859", "Zn 1.404 -1.108 2.904", "O 2.015 0.769 2.921"], "at_the_reference": ["Li 0.000 0.000 0.000", "O -0.724 -0.887 1.536", "O -0.724 -0.888 -1.536", "O -0.727 1.774 0.000", "Zn 1.314 -0.996 1.748", "Zn 1.314 -0.996 -1.748", "Zn 1.311 2.018 0.000", "Zn -1.484 -1.976 0.000", "Zn -1.485 0.987 1.714", "Zn -1.485 0.987 -1.715", "O 1.789 -1.810 0.000", "O 1.790 0.921 1.580", "O 1.790 0.921 -1.580"]}, "run_times": ["r²SCAN relaxation of the perfect crystal, in the DFT code (4 atoms): 13 s on 8 vCPUs (AMD EPYC).", "a search of a boundary's structures on the learned potential PET-MAD (60 atoms): 88 s on 16 vCPUs (AMD EPYC).", "r²SCAN relaxation of a fault, with single points of it and of the perfect crystal, in the DFT code (60 atoms): 965 s on 16 vCPUs (Intel Xeon).", "a search of a guest's sites and forms on the learned potential PET-MAD (240 atoms): 317 s on 16 vCPUs (AMD EPYC).", "r²SCAN runs of the wide cell without a guest, in the DFT code, 2 runs (240 atoms): 22 to 194 s each on 16 vCPUs (AMD EPYC).", "r²SCAN relaxation and single point of a guest at one site, in the DFT code, 25 runs (241 atoms): 466 to 2,355 s each on 16 vCPUs (AMD EPYC, Intel Xeon).", "HSE06 single points on r²SCAN's structures, in the DFT code (241 atoms): 63 s on one H100.", "PBEsol search for the perfect crystal's volume, in the DFT code (4 atoms): 4 s on 8 vCPUs (AMD EPYC).", "PBEsol single points on r²SCAN's structures, in the DFT code, 2 runs (241 atoms): 395 to 414 s each on 16 vCPUs (Intel Xeon)."]}